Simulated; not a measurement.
{"material": "P6₃/mmc MoTe₂(0001) on P4₂/mnm NiF₂(100)", "family": "junctions of semiconductors and insulators", "design": {"substrate": "NiF2", "film": "MoTe2", "fit": 1}, "method": "One abrupt interface between two stoichiometric slabs in vacuum, at 0 K, with the film strained to the substrate. Indices are on the axes of each space group's standard setting. Each crystal was relaxed beforehand in r²SCAN+rVV10 in VASP. The learned potential PET-MAD ranked its faces and endings, and with D3 chose the arrangement, and but for magnetic metals and some other magnets set the film's thinning and inner displacements and each slab's far face, which DFT holds as they are. r²SCAN+rVV10 in our DFT code (PAW, 480 eV, dipole correction) relaxed up to 6 Å on each side of the interface, and the same atoms of each slab alone, for up to three pairs of endings. The values are those of the pair with the highest work of separation less the cost of its two cuts, which is the potential's less what the bare slabs gain in DFT. Band edges are those of the unstrained bulk crystals in HSE06, plus any spin–orbit shift from r²SCAN in VASP, lined up by the atoms' potentials in each slab's middle, and followed to the interface along any field there.", "check_against_measurements": {"summary": "The valence offsets were compared with published measurements on 103 pairs, whatever face was measured, and the conduction offsets on 40, many of them derived from measured gaps. They were 0.91 and 0.93 eV off (root mean square). Half of the valence offsets were within 0.38 eV, but 19 missed by over 1 eV, and the worst by 3.9 eV. Sorted afterwards, those with a face that is said to be made neutral by a partly filled plane, or with a warning of a field, did no better than predicting no change, and those with a gap of over 6 eV were about 1.2 eV off. The work and the dipole are unchecked. About a fifth of the library was added after this comparison: most of its magnets, ordered alloys and semimetals, every crystal of over 24 atoms, and those with Pr, Nd or a noble gas.", "properties": {"valence offset": {"bar": "missed, with a mean error in a change of 0.92 eV, against a bar of 0.35 and 1.76 for predicting no change", "least_change_taken_as_resolved": "0.95 eV"}, "conduction offset": {"bar": "missed, with a mean error in a change of 0.70 eV, against a bar of 0.35 and 1.42 for predicting no change", "least_change_taken_as_resolved": "0.95 eV"}}}, "warnings": ["HSE06 can miss a magnet's gap by over 1 eV. It makes those of iron(III)'s and chromium(III)'s oxides too wide, and those of manganese(II)'s compounds too narrow.", "Nothing tests how far the two crystals would react in time, or whether this interface could be grown. Other faces, endings or oxygen contents can give very different values."], "substrate": {"formula": "NiF2", "space_group": "P4_2/mnm", "lattice_lengths_A": [4.618, 4.618, 3.058], "face": "(100)", "cells_in_the_ending": 1, "outer_planes_before_relaxing": "F, Ni at 0.9 Å, F at 1.8 Å, F at 2.3 Å", "on_the_relaxed_bare_face": "each element's outermost atom lies at a depth of 0.0 Å for F and 1.0 Å for Ni", "space_group_note": "The group is that without the spins. The cell was relaxed in a magnetic order of lower symmetry.", "hse06_gap_eV": 5.99, "r2scan_rvv10_gap_without_spin_orbit_coupling_eV": 3.04, "spin_orbit_coupling_included": false, "bare_ionisation_energy_eV": 9.46, "bare_electron_affinity_eV": 3.47}, "film": {"formula": "MoTe2", "space_group": "P6_3/mmc", "lattice_lengths_A": [3.546, 3.546, 14.239], "face": "(0001)", "cells_in_the_ending": 1, "outer_planes_before_relaxing": "Te, Mo at 1.8 Å", "on_the_relaxed_bare_face": "each element's outermost atom lies at a depth of 0.0 Å for Te and 1.8 Å for Mo", "note": "The lattice lengths are the unstrained crystal's, and the bare levels the strained film's.", "hse06_gap_eV": 1.21, "r2scan_rvv10_gap_without_spin_orbit_coupling_eV": 0.9, "spin_orbit_coupling_included": true, "bare_ionisation_energy_eV": 5.19, "bare_electron_affinity_eV": 3.98}, "fit": "5 cells of MoTe₂(0001) on 4 of NiF₂(100), with [1-100] along [001], in 56.5 Å² and 156 atoms; the film is strained by +4.2% and −0.4% in the plane and −1.2% along its normal", "values": {"valence_offset_eV": 3.84, "conduction_offset_eV": -0.94, "work_of_separation_J_per_m2": 0.3, "shortest_distance_across_A": 3.26, "interface_dipole_eV": -0.43, "alignment": "straddling (type I), with the lower conduction edge in MoTe₂ and the higher valence edge in MoTe₂"}, "standard_errors": {}, "definitions": {"valence_offset_eV": "The film's valence edge less the substrate's.", "conduction_offset_eV": "The film's conduction edge less the substrate's.", "work_of_separation_J_per_m2": "The energy to part the interface into two relaxed slabs, with the film still strained.", "shortest_distance_across_A": "The shortest distance between an atom of the substrate and one of the film.", "interface_dipole_eV": "How far joining raises the film's levels against the substrate's, from where a common vacuum level puts them."}, "search": ["the learned potential PET-MAD, with D3's dispersion, relaxed 32 placings, and has a work of separation of 0.24 J/m² for this one", "NiF₂ ends, before relaxing and in one cell of its face, in F, Ni at 0.9 Å, F at 1.8 Å, F at 2.3 Å", "MoTe₂ ends, before relaxing and in one cell of its face, in Te, Mo at 1.8 Å", "the potential has no spin, and was given Mg in place of Ni"], "other_endings": [], "bonding": "shortest distance across 3.26 Å (Te–F, the film's atom first); contacts within 1.17 times their covalent radii and 0.7 Å of both atoms' shortest: none", "magnetism": ["bulk NiF₂ is antiferromagnetic, with 1.7 µB on Ni, which came lowest from 7 collinear starts in VASP's r²SCAN before it was relaxed, by 14 meV for each magnetic atom; longer and non-collinear orders weren't tried, and the real crystal's may differ", "in our DFT code's spheres, which differ from VASP's, its magnetic atoms nearest the interface have 1.7 µB on Ni, against 1.7 µB on Ni at the bare face; inside the slab they have 1.7 µB on Ni", "NiF₂'s cells are counted as magnetic ones, and its slab's moments needn't cancel", "with spins started as in the bulk, the joined cell has 0.0 µB, and its parts 0.0"], "moments_of_the_structures_atoms_bohr_magnetons": [-0.09, -1.67, -0.02, 0.02, 1.69, 0.04, -0.04, -1.7, -0.04, 0.04, 1.7, 0.04, -0.04, -1.7, -0.04, 0.04, 1.7, 0.04, -0.04, -1.7, -0.02, 0.02, 1.67, 0.09, -0.09, -1.67, -0.02, 0.02, 1.69, 0.04, -0.04, -1.7, -0.04, 0.04, 1.7, 0.04, -0.04, -1.7, -0.04, 0.04, 1.7, 0.04, -0.04, -1.7, -0.03, 0.02, 1.67, 0.09, -0.09, -1.67, -0.02, 0.02, 1.69, 0.04, -0.04, -1.7, -0.04, 0.04, 1.7, 0.04, -0.04, -1.7, -0.04, 0.04, 1.7, 0.04, -0.04, -1.7, -0.02, 0.02, 1.67, 0.09, -0.09, -1.67, -0.02, 0.02, 1.69, 0.04, -0.04, -1.7, -0.04, 0.04, 1.7, 0.04, -0.04, -1.7, -0.04, 0.04, 1.7, 0.04, -0.04, -1.7, -0.03, 0.02, 1.67, 0.09, 0.0, -0.0, 0.0, -0.0, 0.0, 0.0, 0.0, 0.0, 0.0, 0.0, 0.0, 0.0, -0.0, 0.0, 0.0, 0.0, 0.0, 0.0, 0.0, 0.0, 0.0, 0.0, 0.01, 0.0, -0.0, -0.0, 0.0, -0.0, 0.0, 0.0, -0.0, 0.0, 0.0, 0.0, 0.01, 0.0, 0.0, 0.0, -0.0, 0.0, 0.0, 0.0, 0.0, 0.0, 0.0, 0.0, 0.0, 0.0, 0.0, -0.0, 0.0, -0.0, 0.0, 0.0, 0.0, 0.0, 0.0, -0.0, 0.0, 0.0], "structure": {"cell_A": [[-6.116, 0.0, 0.0], [-3.058, -9.237, 0.0], [0.0, 0.0, 60.48]], "symbols": "F Ni F F Ni F F Ni F F Ni F F Ni F F Ni F F Ni F F Ni F F Ni F F Ni F F Ni F F Ni F F Ni F F Ni F F Ni F F Ni F F Ni F F Ni F F Ni F F Ni F F Ni F F Ni F F Ni F F Ni F F Ni F F Ni F F Ni F F Ni F F Ni F F Ni F F Ni F F Ni F Te Mo Te Te Mo Te Te Mo Te Te Mo Te Te Mo Te Te Mo Te Te Mo Te Te Mo Te Te Mo Te Te Mo Te Te Mo Te Te Mo Te Te Mo Te Te Mo Te Te Mo Te Te Mo Te Te Mo Te Te Mo Te Te Mo Te Te Mo Te", "substrate_atoms": 96, "positions_from_the_learned_potential_A": [[-6.12, -2.96, 7.54], [-4.59, -2.37, 8.52], [-6.12, -1.3, 9.37], [-4.59, -3.67, 9.96], [-3.06, -9.24, 10.84], [-4.59, -0.92, 11.73], [-6.12, -3.22, 12.23], [-4.59, -2.31, 13.13], [-6.12, -1.4, 14.04], [-4.59, -3.71, 14.53], [-0.0, -0.0, 15.44], [-4.59, -0.91, 16.35], [-6.12, -3.22, 16.84], [-4.59, -2.31, 17.75], [-6.12, -1.4, 18.66], [-4.59, -3.71, 19.14], [0.0, 0.0, 20.06], [-4.59, -0.91, 20.96], [-6.11, -3.24, 21.47], [-4.58, -2.31, 22.33], [-6.11, -1.38, 23.24], [-4.59, -3.61, 23.82], [-6.11, -4.67, 24.64], [-4.59, -0.65, 25.64], [-3.06, -2.96, 7.54], [-1.53, -2.37, 8.52], [-3.06, -1.3, 9.37], [-1.53, -3.67, 9.96], [-6.12, -9.24, 10.84], [-1.53, -0.92, 11.73], [-3.06, -3.22, 12.23], [-1.53, -2.31, 13.13], [-3.06, -1.4, 14.04], [-1.53, -3.71, 14.53], [-3.06, -0.0, 15.44], [-1.53, -0.91, 16.35], [-3.06, -3.22, 16.84], [-1.53, -2.31, 17.75], [-3.06, -1.4, 18.66], [-1.53, -3.71, 19.14], [-3.06, 0.0, 20.06], [-1.53, -0.91, 20.96], [-3.06, -3.24, 21.47], [-1.53, -2.31, 22.33], [-3.05, -1.38, 23.24], [-1.52, -3.61, 23.82], [-3.05, -4.66, 24.64], [-1.52, -0.65, 25.64], [-6.12, -7.58, 7.54], [-4.59, -6.99, 8.52], [-6.12, -5.92, 9.37], [-4.59, -8.29, 9.96], [-6.12, -4.62, 10.84], [-4.59, -5.54, 11.73], [-6.12, -7.84, 12.23], [-4.59, -6.93, 13.13], [-6.12, -6.02, 14.04], [-4.59, -8.33, 14.53], [-6.12, -4.62, 15.44], [-4.59, -5.53, 16.35], [-6.12, -7.84, 16.84], [-4.59, -6.93, 17.75], [-6.12, -6.02, 18.66], [-4.59, -8.33, 19.14], [-6.12, -4.62, 20.06], [-4.59, -5.53, 20.97], [-6.11, -7.86, 21.48], [-4.58, -6.93, 22.33], [-6.11, -5.99, 23.23], [-4.58, -8.23, 23.82], [-3.06, -0.05, 24.65], [-4.58, -5.26, 25.64], [-3.06, -7.58, 7.54], [-7.65, -6.99, 8.52], [-3.06, -5.92, 9.37], [-7.65, -8.29, 9.96], [-3.06, -4.62, 10.84], [-7.65, -5.54, 11.73], [-3.06, -7.84, 12.23], [-7.64, -6.93, 13.13], [-3.06, -6.02, 14.04], [-7.64, -8.33, 14.53], [-3.06, -4.62, 15.44], [-7.64, -5.53, 16.35], [-3.06, -7.84, 16.84], [-7.64, -6.93, 17.75], [-3.06, -6.02, 18.66], [-7.64, -8.33, 19.14], [-3.06, -4.62, 20.06], [-7.64, -5.53, 20.96], [-3.05, -7.86, 21.47], [-7.64, -6.93, 22.33], [-3.06, -5.99, 23.24], [-7.64, -8.23, 23.82], [-6.11, -0.05, 24.64], [-7.65, -5.26, 25.64], [-2.09, -5.02, 52.94], [-3.09, -3.17, 51.17], [-2.09, -5.02, 49.4], [-3.06, -3.18, 46.03], [-2.06, -5.02, 44.26], [-3.06, -3.18, 42.48], [-2.06, -5.03, 38.98], [-3.06, -3.18, 37.21], [-2.06, -5.02, 35.43], [-3.03, -3.19, 32.04], [-2.04, -5.03, 30.27], [-3.04, -3.19, 28.49], [-5.14, -6.87, 52.94], [-6.14, -5.02, 51.17], [-5.14, -6.86, 49.4], [-6.12, -5.03, 46.03], [-5.12, -6.87, 44.26], [-6.12, -5.02, 42.48], [-5.12, -6.87, 38.98], [-6.12, -5.02, 37.21], [-5.12, -6.87, 35.43], [-6.1, -5.04, 32.04], [-5.09, -6.87, 30.27], [-6.09, -5.03, 28.53], [-2.09, -1.33, 52.94], [-6.14, -8.71, 51.17], [-2.09, -1.32, 49.4], [-6.12, -8.72, 46.03], [-2.06, -1.33, 44.26], [-6.12, -8.72, 42.48], [-2.06, -1.33, 38.98], [-6.12, -8.72, 37.21], [-2.06, -1.33, 35.43], [-6.09, -8.73, 32.03], [-2.03, -1.35, 30.27], [-6.09, -8.72, 28.52], [-8.2, -8.72, 52.94], [-3.09, -6.87, 51.17], [-8.2, -8.71, 49.4], [-3.06, -6.87, 46.03], [-8.17, -8.72, 44.26], [-3.06, -6.87, 42.48], [-8.17, -8.72, 38.98], [-3.06, -6.87, 37.21], [-8.17, -8.72, 35.43], [-3.03, -6.89, 32.04], [-8.16, -8.74, 30.27], [-3.03, -6.89, 28.5], [-5.14, -3.17, 52.94], [-6.14, -1.32, 51.17], [-5.14, -3.17, 49.4], [-6.12, -1.33, 46.03], [-5.12, -3.18, 44.26], [-6.12, -1.33, 42.48], [-5.12, -3.18, 38.98], [-6.12, -1.33, 37.21], [-5.12, -3.18, 35.43], [-6.1, -1.34, 32.04], [-5.09, -3.19, 30.28], [-6.09, -1.35, 28.52]], "relaxed_positions_A": [[-6.12, -2.96, 7.54], [-4.59, -2.37, 8.52], [-6.12, -1.3, 9.37], [-4.59, -3.67, 9.96], [-3.06, -9.24, 10.84], [-4.59, -0.92, 11.73], [-6.12, -3.22, 12.23], [-4.59, -2.31, 13.13], [-6.12, -1.4, 14.04], [-4.59, -3.71, 14.53], [0.0, 0.0, 15.44], [-4.59, -0.91, 16.35], [-6.12, -3.22, 16.84], [-4.59, -2.31, 17.75], [-6.12, -1.4, 18.66], [-4.59, -3.71, 19.14], [0.0, 0.0, 20.06], [-4.59, -0.92, 20.95], [-6.12, -3.23, 21.48], [-4.58, -2.3, 22.38], [-6.11, -1.35, 23.25], [-4.59, -3.62, 23.85], [-6.11, -4.63, 24.7], [-4.59, -0.75, 25.63], [-3.06, -2.96, 7.54], [-1.53, -2.37, 8.52], [-3.06, -1.3, 9.37], [-1.53, -3.67, 9.96], [-6.12, -9.24, 10.84], [-1.53, -0.92, 11.73], [-3.06, -3.22, 12.23], [-1.53, -2.31, 13.13], [-3.06, -1.4, 14.04], [-1.53, -3.71, 14.53], [-3.06, 0.0, 15.44], [-1.53, -0.91, 16.35], [-3.06, -3.22, 16.84], [-1.53, -2.31, 17.75], [-3.06, -1.4, 18.66], [-1.53, -3.71, 19.14], [-3.06, 0.0, 20.06], [-1.53, -0.92, 20.96], [-3.06, -3.23, 21.49], [-1.53, -2.3, 22.38], [-3.06, -1.35, 23.26], [-1.52, -3.62, 23.85], [-3.05, -4.62, 24.7], [-1.52, -0.75, 25.62], [-6.12, -7.58, 7.54], [-4.59, -6.99, 8.52], [-6.12, -5.92, 9.37], [-4.59, -8.29, 9.96], [-6.12, -4.62, 10.84], [-4.59, -5.54, 11.73], [-6.12, -7.84, 12.23], [-4.59, -6.93, 13.13], [-6.12, -6.02, 14.04], [-4.59, -8.33, 14.53], [-6.12, -4.62, 15.44], [-4.59, -5.53, 16.35], [-6.12, -7.84, 16.84], [-4.59, -6.93, 17.75], [-6.12, -6.02, 18.66], [-4.59, -8.33, 19.14], [-6.12, -4.62, 20.06], [-4.59, -5.54, 20.96], [-6.11, -7.85, 21.48], [-4.59, -6.91, 22.38], [-6.11, -5.97, 23.26], [-4.58, -8.24, 23.85], [-3.05, -0.01, 24.71], [-4.57, -5.37, 25.63], [-3.06, -7.58, 7.54], [-7.65, -6.99, 8.52], [-3.06, -5.92, 9.37], [-7.65, -8.29, 9.96], [-3.06, -4.62, 10.84], [-7.65, -5.54, 11.73], [-3.06, -7.84, 12.23], [-7.64, -6.93, 13.13], [-3.06, -6.02, 14.04], [-7.64, -8.33, 14.53], [-3.06, -4.62, 15.44], [-7.64, -5.53, 16.35], [-3.06, -7.84, 16.84], [-7.64, -6.93, 17.75], [-3.06, -6.02, 18.66], [-7.64, -8.33, 19.14], [-3.06, -4.62, 20.06], [-7.64, -5.54, 20.96], [-3.06, -7.85, 21.48], [-7.64, -6.92, 22.38], [-3.06, -5.96, 23.25], [-7.64, -8.24, 23.85], [-6.11, -0.01, 24.69], [-7.65, -5.36, 25.62], [-2.09, -5.03, 53.01], [-3.09, -3.18, 51.23], [-2.09, -5.02, 49.46], [-3.06, -3.19, 46.1], [-2.06, -5.03, 44.32], [-3.06, -3.18, 42.55], [-2.07, -5.03, 39.05], [-3.06, -3.18, 37.28], [-2.07, -5.03, 35.5], [-3.03, -3.19, 32.02], [-2.04, -5.04, 30.24], [-3.04, -3.19, 28.46], [-5.15, -6.88, 53.01], [-6.15, -5.03, 51.23], [-5.15, -6.87, 49.46], [-6.12, -5.03, 46.1], [-5.12, -6.88, 44.32], [-6.12, -5.03, 42.55], [-5.12, -6.88, 39.05], [-6.12, -5.03, 37.28], [-5.12, -6.88, 35.5], [-6.1, -5.04, 32.01], [-5.09, -6.88, 30.24], [-6.09, -5.02, 28.49], [-2.09, -1.33, 53.01], [-6.15, -8.72, 51.23], [-2.09, -1.33, 49.46], [-6.12, -8.73, 46.1], [-2.06, -1.34, 44.32], [-6.12, -8.73, 42.55], [-2.07, -1.34, 39.05], [-6.12, -8.73, 37.28], [-2.07, -1.34, 35.5], [-6.09, -8.73, 32.01], [-2.04, -1.34, 30.24], [-6.09, -8.72, 28.47], [-8.21, -8.72, 53.01], [-3.09, -6.87, 51.23], [-8.21, -8.72, 49.46], [-3.06, -6.88, 46.1], [-8.18, -8.73, 44.32], [-3.06, -6.88, 42.55], [-8.18, -8.73, 39.05], [-3.06, -6.88, 37.28], [-8.18, -8.73, 35.5], [-3.03, -6.88, 32.01], [-8.15, -8.73, 30.24], [-3.03, -6.89, 28.46], [-5.15, -3.18, 53.01], [-6.15, -1.33, 51.23], [-5.15, -3.18, 49.46], [-6.12, -1.34, 46.1], [-5.12, -3.18, 44.32], [-6.12, -1.34, 42.55], [-5.12, -3.19, 39.05], [-6.12, -1.34, 37.28], [-5.12, -3.18, 35.5], [-6.1, -1.34, 32.02], [-5.09, -3.18, 30.25], [-6.09, -1.35, 28.48]], "largest_force_eV_per_A": 0.072}, "run_times": ["structure search with the learned potential PET-MAD and D3 (156 atoms): 390 s on 16 vCPUs (AMD EPYC).", "r²SCAN+rVV10 potentials and edges of a bulk crystal in our DFT code, 2 runs (6 atoms): 4 to 6 s each on 16 vCPUs (AMD EPYC).", "HSE06 band edges of a bulk crystal in our DFT code, 2 runs (6 atoms): 16 to 31 s each on 16 vCPUs (Intel Xeon).", "r²SCAN+rVV10 relaxation of a slab in our DFT code, 3 runs (60 to 156 atoms): 36 to 2,559 s each on 16 vCPUs (AMD EPYC, Intel Xeon).", "r²SCAN+rVV10 single point of a slab in our DFT code, 3 runs (60 to 156 atoms): 47 to 1,197 s each on 16 vCPUs (AMD EPYC, Intel Xeon)."]}